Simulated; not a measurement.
{"formula": "Sc3V3Ru10B4", "space_group": "Amm2", "property": "orbital make-up of the electronic states", "method": {"name": "r²SCAN, with Löwdin's projections of the states", "program": "our DFT code", "known_error": "In our tests on 61 crystals, our DFT code and VASP agreed within 0.05 eV on a centre and 1 point on a share nine times in ten, but another choice of orbitals often changes a share by 10 to 60% of itself, and typically moves a centre by 0.1 eV, or by 0.3 for an early metal's d and 0.7 for a metal's p."}, "notes": ["Our DFT code projects the states on free atoms' orbitals, made orthogonal by Löwdin's method, and our own script averages over energy, so counts and shares are approximate.", "A shell's centre is the mean energy of the middle 80% of its filled states, over all its element's atoms, and its marks are the means around their 10% and 90% points. Its count includes its share of the bonds, so a formally empty shell has one too.", "Energies are from the Fermi level, and states are counted down to −12 eV, or −17 for Sc 3d, V 3d and B 2p. A shell may have gaps between its marks, so its centre is a mean and needn't be a level. Weight in a distant band can pull a mark far out, and the centre too.", "Densities of states are of both spins, and are converged to about 5%, except beside narrow peaks and in dips. Those at the Fermi level are averaged over about 0.1 eV, so beside a steep edge they take in its tail.", "The rest of the states lies in shells that aren't named, such as most elements' outer s, or in no orbital, as between the atoms. Most metals' empty p shells aren't projected on, so their neighbours' counts and shares take in part of that weight.", "The d shell of Sc is wide enough to take in part of the neighbours' states, so its weight in the filled states and at the Fermi level can be too high."], "structure": {"cell": {"a": 2.984, "b": 13.07, "c": 13.089}, "sites": [["Sc", "2a", 0, 0, 0], ["Sc", "4d", 0, 0.1747, 0.3264], ["V", "2a", 0, 0, 0.6508], ["V", "4d", 0, 0.2473, 0.0751], ["Ru", "2b", 0.5, 0, 0.3293], ["Ru", "2b", 0.5, 0, 0.816], ["Ru", "4e", 0.5, 0.1043, 0.5144], ["Ru", "4e", 0.5, 0.1093, 0.1482], ["Ru", "4e", 0.5, 0.1736, 0.713], ["Ru", "4e", 0.5, 0.1784, 0.9339], ["B", "2a", 0, 0, 0.2047], ["B", "2a", 0, 0, 0.4512], ["B", "4d", 0, 0.1243, 0.8251]], "relaxed_in": "r²SCAN", "starting_structure": "a guess, made by putting other elements into another crystal's structure, and relaxing or resizing it with learned potentials"}, "values": {"filled_shells": {"Sc 3d": {"electrons_per_atom": 1.8, "centre_eV": -2.15, "lower_mark_eV": -5.0, "upper_mark_eV": -0.4}, "V 3d": {"electrons_per_atom": 3.7, "centre_eV": -2.24, "lower_mark_eV": -4.3, "upper_mark_eV": -0.6}, "Ru 4d": {"electrons_per_atom": 7.3, "centre_eV": -2.7, "lower_mark_eV": -5.2, "upper_mark_eV": -0.7}, "B 2p": {"electrons_per_atom": 2.4, "centre_eV": -4.07, "lower_mark_eV": -5.9, "upper_mark_eV": -1.1}}, "states_at_the_fermi_level_per_eV_per_atom": 0.64, "mean_states_per_eV_per_atom_in_ranges_from_the_fermi_level": {"−1.5 to 0 eV": 0.96, "−0.3 to 0 eV": 0.73, "0 to 0.3 eV": 0.49, "0 to 1.5 eV": 0.51}, "shares_at_the_fermi_level_percent": {"Ru 4d": 56, "V 3d": 15, "Sc 3d": 9, "B 2p": 7, "the rest": 13}, "states_at_the_fermi_level_per_eV_per_atom_of_its_element": {"Sc 3d": 0.38, "V 3d": 0.65, "Ru 4d": 0.71, "B 2p": 0.21}}, "ground_state": {"method": "r²SCAN", "program": "our DFT code", "energy_above_hull_meV_per_atom": 0, "magnetic_order": "none"}, "notes_on_the_results": {"notes": ["Within 1.5 eV of the Fermi level the density of states, per eV and atom and averaged over about 0.1 eV, is highest (1.63) at the upper end of that range. Within 1.5 eV of the Fermi level it is lowest (0.18) at +0.50 eV."]}, "run_times": {"this_property": ["Our DFT code, r²SCAN single point with density of states (20 atoms, 192 k-points, 1,078-point k-mesh for the density of states): 1.8 min on 16 vCPUs (AMD EPYC)."]}}